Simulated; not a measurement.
{"formula": "Hf4Ni2Al5", "space_group": "P2/m", "property": "Bader charges", "method": {"name": "r²SCAN, with Bader's analysis of the density", "program": "our DFT code", "known_error": "In our tests on over 100 crystals, our DFT code's and VASP's mean charges of an element differed by 0.01 e in the median, and by about 0.3 e at most, in perchlorates, where our DFT code's match a calculation with all the electrons."}, "notes": ["Sites are numbered by element in the order of the structure's list, and are given only where an element's atoms differ by 0.05 e or more.", "A Bader charge is not an oxidation state: in a salt it's usually smaller, and in an alloy it also counts how the atoms share the space.", "Our own script averages the atoms' charges, and gives any maximum of the density on a bond between two like atoms of a non-metal or metalloid to those atoms.", "Electrons between the atoms, as in an electride, count as an atom's unless the density has a maximum there.", "The values leave out spin–orbit coupling."], "structure": {"cell": {"a": 6.92, "b": 3.201, "c": 8.6, "beta": 93.97}, "sites": [["Hf", "2m", 0.2715, 0, 0.5596], ["Hf", "2m", 0.3229, 0, 0.1371], ["Ni", "2n", 0.4268, 0.5, 0.3632], ["Al", "1b", 0, 0.5, 0], ["Al", "2n", 0.0475, 0.5, 0.3197], ["Al", "2n", 0.3267, 0.5, 0.8487]], "relaxed_in": "r²SCAN", "starting_structure": "a guess, made by putting other elements into a structure that a learned potential had relaxed, and scaling its cell"}, "values": {"mean_charges_e": {"Hf": 1.25, "Ni": -1.82, "Al": -0.28}, "charges_of_unlike_sites_e": {"Hf1": 1.32, "Hf2": 1.18, "Al1": -0.61, "Al2": -0.23, "Al3": -0.16}, "mean_basin_volumes_Å3": {"Hf": 15.4, "Ni": 17.9, "Al": 18.5}}, "ground_state": {"method": "r²SCAN", "program": "our DFT code", "energy_above_hull_meV_per_atom": 136, "magnetic_order": "none"}, "run_times": {"this_property": ["Our DFT code, r²SCAN single point with Bader charges (11 atoms, 448 k-points): 21 s on 16 vCPUs (AMD EPYC)."]}}